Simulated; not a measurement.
{"formula": "ZnIn3AsTe4", "space_group": "P1", "property": "Seebeck coefficient against doping and temperature", "of": {"carriers": "holes"}, "method": {"name": "Boltzmann equation at a constant relaxation time, on r²SCAN's bands with spin–orbit coupling and without rVV10", "program": "The DFT code and BoltzTraP2 26.3.1", "known_error": "In our tests on 18 doped crystals with gaps under 1 eV in r²SCAN, it missed 76 measured coefficients by 24 μV/K in the median, and nine in ten by under 100."}, "notes": ["BoltzTraP2 interpolated the bands from 441 k-points that symmetry leaves distinct, and misses further points near the edges by about 4 meV.", "Each mass is that of one parabolic band with as many holes and the same conductivity or Seebeck coefficient.", "The values without an axis are for grains of all orientations side by side. In so low a symmetry the axes are the conductivity's principal ones, which are found anew at each doping and temperature.", "While one sign of carrier conducts, the coefficient depends on how the relaxation time changes with energy, and not on its length. The second set of values has scattering in proportion to the density of states, which in doped crystals missed measurements by more, nearly always falling short, and sometimes had the wrong sign.", "The highest power factor is sought among the dopings of 10¹⁷ to 10²¹ per cm³ that give the coefficient the carriers' own sign, and leave the Fermi level within 0.5 eV of the gap.", "Doping only moves the Fermi level in the static crystal's bands, which is crude at 10²¹ per cm³. Phonon drag and polarons are left out, and whether the crystal can be so doped or so heated isn't calculated.", "The remaining notes are on the crystal's structure and ground state.", "Without spin–orbit coupling, a narrow gap in r²SCAN+rVV10 of a compound of Sb, Te, Hg or Tl can be too wide as well as too narrow.", "With spin–orbit coupling a gap in r²SCAN+rVV10 is usually too narrow, so it needn't be nearer the real one than the gap without."], "caution": "Some of these results are doubtful; see the notes after them.", "values": {"net_doping_per_cm3": [1e+18, 1e+19, 1e+20, 1e+21], "seebeck_coefficient_microvolt_per_K": {"300 K": [446, 259, 104, 30], "600 K": [554, 358, 177, 58], "900 K": [594, 418, 229, 83]}, "seebeck_coefficient_with_scattering_by_density_of_states_microvolt_per_K": {"300 K": [345, 173, 62, 6], "600 K": [472, 280, 116, 13], "900 K": [282, 338, 159, 24]}, "seebeck_coefficient_by_axis_microvolt_per_K": {"best conducting": {"300 K": [434, 249, 101, 31], "600 K": [548, 353, 174, 59], "900 K": [593, 414, 227, 84]}, "second": {"300 K": [442, 255, 103, 30], "600 K": [553, 357, 177, 58], "900 K": [594, 418, 230, 83]}, "third": {"300 K": [472, 278, 107, 29], "600 K": [564, 367, 180, 56], "900 K": [594, 422, 231, 80]}}, "conductivity_over_relaxation_time_1e18_per_ohm_m_s": {"300 K": [0.056, 0.55, 5.2, 39], "600 K": [0.051, 0.51, 4.9, 38], "900 K": [0.048, 0.47, 4.5, 35]}, "conductivity_over_relaxation_time_by_axis_1e18_per_ohm_m_s": {"best conducting": {"300 K": [0.066, 0.63, 5.6, 41], "600 K": [0.056, 0.56, 5.2, 40], "900 K": [0.051, 0.5, 4.8, 37]}, "second": {"300 K": [0.059, 0.58, 5.3, 40], "600 K": [0.053, 0.53, 5.0, 39], "900 K": [0.05, 0.48, 4.7, 36]}, "third": {"300 K": [0.042, 0.44, 4.6, 36], "600 K": [0.044, 0.44, 4.4, 34], "900 K": [0.043, 0.42, 4.1, 32]}}, "undoped_seebeck_coefficient_microvolt_per_K": {"600 K": -488, "900 K": -307}, "undoped_seebeck_coefficient_with_scattering_by_density_of_states_microvolt_per_K": {"600 K": -769, "900 K": -510}, "undoped_seebeck_coefficient_by_axis_microvolt_per_K": {"best conducting": {"600 K": -489, "900 K": -350}, "second": {"600 K": -516, "900 K": -300}, "third": {"600 K": -458, "900 K": -267}}, "undoped_conductivity_over_relaxation_time_1e18_per_ohm_m_s": {"600 K": 0.00038, "900 K": 0.014}, "undoped_conductivity_over_relaxation_time_by_axis_1e18_per_ohm_m_s": {"best conducting": {"600 K": 0.0004, "900 K": 0.014}, "second": {"600 K": 0.00039, "900 K": 0.014}, "third": {"600 K": 0.00036, "900 K": 0.013}}, "undoped_carriers_of_each_sign_per_cm3": {"600 K": 1400000000000000.0, "900 K": 6.4e+16}, "fermi_level_below_the_valence_band_top_eV": {"300 K": [-0.06, 0.01, 0.11, 0.38], "600 K": [-0.19, -0.07, 0.08, 0.37], "900 K": [-0.34, -0.16, 0.03, 0.35]}, "conductivity_mass_in_electron_masses": {"300 K": [0.5, 0.51, 0.54, 0.72], "600 K": [0.55, 0.55, 0.58, 0.75], "900 K": [0.6, 0.6, 0.62, 0.8]}, "seebeck_mass_in_electron_masses": {"300 K": [0.69, 0.73, 0.81, 1.0], "600 K": [0.8, 0.81, 0.85, 0.98], "900 K": [0.86, 0.86, 0.88, 0.96]}, "highest_power_factor_over_relaxation_time_1e10_W_per_m_K2_s": {"300 K": 5.7, "600 K": 16, "900 K": 29}, "doping_at_that_power_factor_per_cm3": {"300 K": 7e+19, "600 K": 2e+20, "900 K": 4e+20}, "seebeck_coefficient_at_that_power_factor_microvolt_per_K": {"300 K": 123, "600 K": 125, "900 K": 138}, "gap_of_these_bands_eV": 0.92}, "structure": {"cell": {"a": 6.144, "b": 7.514, "c": 7.537, "alpha": 80.52, "beta": 65.92, "gamma": 65.89}, "sites": [["Zn", "1a", 0, 0, 0], ["In", "1a", 0.2187, 0.3897, 0.1859], ["In", "1a", 0.6089, 0.192, 0.6133], ["In", "1a", 0.7928, 0.5871, 0.8097], ["As", "1a", 0.6764, 0.2766, 0.9063], ["Te", "1a", 0.085, 0.062, 0.2972], ["Te", "1a", 0.2682, 0.5254, 0.493], ["Te", "1a", 0.4283, 0.8893, 0.685], ["Te", "1a", 0.8185, 0.7157, 0.127]], "relaxed_in": "r²SCAN+rVV10", "starting_structure": "a guess, made by putting other elements into another crystal's structure, and relaxing or resizing it with learned potentials"}, "ground_state": {"method": "r²SCAN+rVV10", "program": "dft", "energy_above_hull_meV_per_atom": 1, "magnetic_order": "none"}, "notes_on_the_results": {"notes": ["The undoped crystal's own electrons and holes change the coefficient by 10 μV/K or more up to 10¹⁸ per cm³ at 900 K, and the second set's often at heavier doping and lower temperature too. Those values hang on the gap, and on giving electrons and holes the same relaxation time. r²SCAN usually makes a gap too narrow. HSE06 gives these bands a gap of 1.20 eV.", "The bands have a gap of 0.92 eV, against a gap of 1.15 eV without spin–orbit coupling.", "Within 0.3 eV of their top, the valence bands have maxima at Γ (one valley) and at Γ (one valley, 0.04 eV lower).", "The undoped values hang on the gap, and the coefficient above all on the assumption that electrons and holes have the same relaxation time. At 600 and 900 K they hold only for a perfect crystal, since a real one's defects can outnumber so few carriers. At 300 K the gap is too wide for the sums to give them."]}, "run_times": {"this_property": ["r²SCAN single point (9 atoms, 36 k-points): 15 s on 4 vCPUs (AMD EPYC).", "r²SCAN single point (9 atoms, 150 k-points): 21 s on 16 vCPUs (AMD EPYC).", "r²SCAN single point with band energies (9 atoms, 36 k-points, bands at 154 k-points): 21 s on 16 vCPUs (AMD EPYC).", "r²SCAN single point with band energies (9 atoms, 36 k-points, bands at 7 k-points): 19 s on 4 vCPUs (AMD EPYC).", "r²SCAN+SOC single point with band energies, 3 runs (9 atoms, 36 k-points): from 41 s (bands at 76 k-points) to 1.9 min (bands at 216 k-points) on 16 vCPUs (AMD EPYC), summing to 4.2 min.", "BoltzTraP2, band interpolation and Boltzmann transport (9 atoms, 10 bands, 441 irreducible k-points): 8 s on 4 vCPUs (AMD EPYC).", "BoltzTraP2, band interpolation and search for valleys (9 atoms, 10 bands, 441 irreducible k-points): 5 s on 4 vCPUs (AMD EPYC).", "Together these used 82 vCPU-minutes."]}}